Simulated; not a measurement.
{"series": "Diffusion of P along the Σ5 (001) twist boundary of metals", "what_changes": "the host", "about": "These values are gathered from the members' own records, and the series may have further members that aren't given here. A pair of members is compared in the methods that have both. The methods disagree on it if two put it in opposite orders, each by more than any stated margin, and it's otherwise too close to tell if one is within that margin. Signs are counted likewise. A percentage is null where the mean size is within the margin. Agreement between methods doesn't show that they're right.", "quantities": [{"quantity": "activation energy in the easiest direction, in eV", "methods_and_checks": ["r²SCAN forms and saddles in the DFT code, from a learned potential's search, with the other methods as single points on those structures, scaled to their own lattices. They're at 0 K, with one defect in a small periodic cell. Each activation energy counts from the lowest state in its own cell, so a boundary that binds the mover can have a higher one than the crystal and still carry more. H, B, C, N and O were made to travel only as interstitials. This sort missed its lab check, of activation energies in metals. Differences between guests in one metal were off by 0.41 eV, or 148% of their measured size. Differences between metals' self-diffusion were off by 0.50 eV, or 54% of their measured size. Most guests' measurements are of the triple product, which includes segregation, and were compared with the route's top over the guest in the perfect crystal. The median of three of our higher-energy boundaries stood for a polycrystal. Each was taken in its easiest direction, though a real polycrystal needs the harder ones too."], "members": [{"member": "Cu (fcc)", "r²SCAN": 0.66, "PBEsol": 0.7, "RPBE": 0.5}, {"member": "Mo (bcc)", "r²SCAN": 1.6, "PBEsol": 1.57, "RPBE": 1.37}, {"member": "Rh (fcc)", "r²SCAN": 1.12, "PBEsol": 1.28, "RPBE": 1.04}, {"member": "Ir (fcc)", "r²SCAN": 2.02, "PBEsol": 2.11, "RPBE": 1.8}], "agreement": {"margin": 0.05, "all methods": {"on_each_member's_sign": {"agree": 4, "disagree": 0}, "on_each_pair's_order": {"agree": 6, "disagree": 0}}, "PBEsol against r²SCAN": {"on_each_member's_sign": {"agree": 4, "disagree": 0}, "on_each_pair's_order": {"agree": 6, "disagree": 0}, "mean_difference": 0.065, "mean_absolute_difference_as_percent_of_the_mean_size": 5.9, "mean_absolute_difference_in_changes_between_members_as_percent_of_their_mean_size": 13.6}, "RPBE against r²SCAN": {"on_each_member's_sign": {"agree": 4, "disagree": 0}, "on_each_pair's_order": {"agree": 6, "disagree": 0}, "mean_difference": -0.173, "mean_absolute_difference_as_percent_of_the_mean_size": 12.8, "mean_absolute_difference_in_changes_between_members_as_percent_of_their_mean_size": 11.2}}}, {"quantity": "segregation energy of the lowest state, in eV (negative where it's bound)", "methods_and_checks": ["r²SCAN forms and saddles in the DFT code, from a learned potential's search, with the other methods as single points on those structures, scaled to their own lattices. They're at 0 K, with one defect in a small periodic cell. Each activation energy counts from the lowest state in its own cell, so a boundary that binds the mover can have a higher one than the crystal and still carry more. H, B, C, N and O were made to travel only as interstitials. This sort missed its lab check, of activation energies in metals. Differences between guests in one metal were off by 0.41 eV, or 148% of their measured size. Differences between metals' self-diffusion were off by 0.50 eV, or 54% of their measured size. Most guests' measurements are of the triple product, which includes segregation, and were compared with the route's top over the guest in the perfect crystal. The median of three of our higher-energy boundaries stood for a polycrystal. Each was taken in its easiest direction, though a real polycrystal needs the harder ones too."], "members": [{"member": "Cu (fcc)", "r²SCAN": -0.5, "PBEsol": -0.46, "RPBE": -0.44}, {"member": "Mo (bcc)", "r²SCAN": -1.78, "PBEsol": -1.51, "RPBE": -1.58}, {"member": "Rh (fcc)", "r²SCAN": -1.27, "PBEsol": -1.19, "RPBE": -1.29}, {"member": "Ir (fcc)", "r²SCAN": -1.62, "PBEsol": -1.51, "RPBE": -1.45}], "agreement": {"margin": 0.05, "all methods": {"on_each_member's_sign": {"agree": 4, "disagree": 0}, "on_each_pair's_order": {"agree": 5, "disagree": 0, "too_close_to_tell": 1}}, "PBEsol against r²SCAN": {"on_each_member's_sign": {"agree": 4, "disagree": 0}, "on_each_pair's_order": {"agree": 5, "disagree": 0, "too_close_to_tell": 1}, "mean_difference": 0.125, "mean_absolute_difference_as_percent_of_the_mean_size": 9.7, "mean_absolute_difference_in_changes_between_members_as_percent_of_their_mean_size": 17.2}, "RPBE against r²SCAN": {"on_each_member's_sign": {"agree": 4, "disagree": 0}, "on_each_pair's_order": {"agree": 6, "disagree": 0}, "mean_difference": 0.103, "mean_absolute_difference_as_percent_of_the_mean_size": 8.7, "mean_absolute_difference_in_changes_between_members_as_percent_of_their_mean_size": 18.4}}}, {"quantity": "activation energy in the easiest direction less the perfect crystal's, in eV", "methods_and_checks": ["r²SCAN forms and saddles in the DFT code, from a learned potential's search, with the other methods as single points on those structures, scaled to their own lattices. They're at 0 K, with one defect in a small periodic cell. Each activation energy counts from the lowest state in its own cell, so a boundary that binds the mover can have a higher one than the crystal and still carry more. H, B, C, N and O were made to travel only as interstitials. This sort missed its lab check, of activation energies in metals. Differences between guests in one metal were off by 0.41 eV, or 148% of their measured size. Differences between metals' self-diffusion were off by 0.50 eV, or 54% of their measured size. Most guests' measurements are of the triple product, which includes segregation, and were compared with the route's top over the guest in the perfect crystal. The median of three of our higher-energy boundaries stood for a polycrystal. Each was taken in its easiest direction, though a real polycrystal needs the harder ones too."], "members": [{"member": "Cu (fcc)", "r²SCAN": -0.85, "PBEsol": -0.94, "RPBE": -0.79}, {"member": "Mo (bcc)", "r²SCAN": -2.44, "PBEsol": -2.33, "RPBE": -2.25}, {"member": "Rh (fcc)", "r²SCAN": -0.95, "PBEsol": -1.23, "RPBE": -0.86}, {"member": "Ir (fcc)", "r²SCAN": -0.11, "PBEsol": -0.48, "RPBE": -0.26}], "agreement": {"margin": 0.05, "all methods": {"on_each_member's_sign": {"agree": 4, "disagree": 0}, "on_each_pair's_order": {"agree": 6, "disagree": 0}}, "PBEsol against r²SCAN": {"on_each_member's_sign": {"agree": 4, "disagree": 0}, "on_each_pair's_order": {"agree": 6, "disagree": 0}, "mean_difference": -0.158, "mean_absolute_difference_as_percent_of_the_mean_size": 19.5, "mean_absolute_difference_in_changes_between_members_as_percent_of_their_mean_size": 23.0}, "RPBE against r²SCAN": {"on_each_member's_sign": {"agree": 4, "disagree": 0}, "on_each_pair's_order": {"agree": 6, "disagree": 0}, "mean_difference": 0.0475, "mean_absolute_difference_as_percent_of_the_mean_size": 11.3, "mean_absolute_difference_in_changes_between_members_as_percent_of_their_mean_size": 14.8}}}, {"quantity": "activation energy of that mover's dilute flux in the easiest direction less the perfect crystal's, in eV (with the segregation energy counted)", "methods_and_checks": ["r²SCAN forms and saddles in the DFT code, from a learned potential's search, with the other methods as single points on those structures, scaled to their own lattices. They're at 0 K, with one defect in a small periodic cell. Each activation energy counts from the lowest state in its own cell, so a boundary that binds the mover can have a higher one than the crystal and still carry more. H, B, C, N and O were made to travel only as interstitials. This sort missed its lab check, of activation energies in metals. Differences between guests in one metal were off by 0.41 eV, or 148% of their measured size. Differences between metals' self-diffusion were off by 0.50 eV, or 54% of their measured size. Most guests' measurements are of the triple product, which includes segregation, and were compared with the route's top over the guest in the perfect crystal. The median of three of our higher-energy boundaries stood for a polycrystal. Each was taken in its easiest direction, though a real polycrystal needs the harder ones too."], "members": [{"member": "Cu (fcc)", "r²SCAN": -1.35, "PBEsol": -1.4, "RPBE": -1.23}, {"member": "Mo (bcc)", "r²SCAN": -4.22, "PBEsol": -3.84, "RPBE": -3.83}, {"member": "Rh (fcc)", "r²SCAN": -2.22, "PBEsol": -2.42, "RPBE": -2.15}, {"member": "Ir (fcc)", "r²SCAN": -1.73, "PBEsol": -1.98, "RPBE": -1.7}], "agreement": {"margin": 0.05, "all methods": {"on_each_member's_sign": {"agree": 4, "disagree": 0}, "on_each_pair's_order": {"agree": 6, "disagree": 0}}, "PBEsol against r²SCAN": {"on_each_member's_sign": {"agree": 4, "disagree": 0}, "on_each_pair's_order": {"agree": 6, "disagree": 0}, "mean_difference": -0.03, "mean_absolute_difference_as_percent_of_the_mean_size": 9.2, "mean_absolute_difference_in_changes_between_members_as_percent_of_their_mean_size": 22.4}, "RPBE against r²SCAN": {"on_each_member's_sign": {"agree": 4, "disagree": 0}, "on_each_pair's_order": {"agree": 6, "disagree": 0}, "mean_difference": 0.153, "mean_absolute_difference_as_percent_of_the_mean_size": 6.4, "mean_absolute_difference_in_changes_between_members_as_percent_of_their_mean_size": 12.4}}}]}